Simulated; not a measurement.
{"material": "P6/mmm YSi₂(10-11) on R-3m Bi₂Te₃(0001)", "family": "metals on semiconductors and insulators", "design": {"substrate": "Bi2Te3", "film": "YSi2 P6/mmm", "fit": 1}, "method": "One abrupt interface between two stoichiometric slabs in vacuum, at 0 K, with the film strained to the substrate. Indices are on the axes of each space group's standard setting. Each crystal was relaxed beforehand in r²SCAN+rVV10 in VASP. The learned potential PET-MAD ranked its faces and endings, and with D3 chose the arrangement, and but for magnetic metals and some other magnets set the film's thinning and inner displacements and each slab's far face, which DFT holds as they are. r²SCAN+rVV10 in our DFT code (PAW, 480 eV, dipole correction) relaxed up to 6 Å on each side of the interface, and the same atoms of each slab alone, for up to three pairs of endings. The values are those of the pair with the highest work of separation less the cost of its two cuts, which is the potential's. Band edges are those of the unstrained bulk crystals in HSE06, plus any spin–orbit shift, lined up by the atoms' potentials in each slab's middle, and followed to the interface along any field there. The spin–orbit shifts of Bi₂Te₃ are HSE06's own, on that build. They're how far the whole zone's edges move, against the mean potential, when the coupling is turned on.", "check_against_measurements": {"summary": "The barriers were compared with published measurements on 249 pairs, whatever face was measured and with a pair's two barriers related by its measured gap, and were 0.45 eV off for electrons and 0.53 for holes (root mean square), with the largest misses on wide gaps. Their differences between two substrates under one metal beat predicting none, though for electrons only narrowly without the gaps of over 5 eV, but those between two metals on one substrate didn't: they were 0.44 eV off against 0.38, though 70% of those measured at 0.2 eV or more had the right sign. The works were compared with those of 62 pairs, mostly from liquid drops on ceramics or glass and then raised by 28% (the median by which the solid metals' calculated surface energies exceed their liquids' measured surface tensions), and were 0.76 J/m² too high on average, most of all on nitrides, SiC and diamond, and their differences were worse than predicting none (1.04 against 0.54 J/m²). The dipole is unchecked. Where two metals' barriers were calculated to differ by 0.65 eV or more, the measured difference was typically a third of that, so a ranking of metals is the calculation's, and may not hold in real contacts. The 25 electron barriers that were calculated at 0.6 eV or less, with 1.5 eV or more for holes, were 0.5 eV too low on average. About a fifth of the library was added after this comparison: most of its magnets, ordered alloys and semimetals, every crystal of over 24 atoms, and those with Pr, Nd or a noble gas. Eleven electron barriers with those metals, seven of them Cr's, were then 0.77 eV off, or 0.43 without Cr on BN, which was 2.2 eV too low. Three more were stopped unfinished.", "properties": {"electron barrier": {"bar": "missed, with an error in a change of substrate of 0.63 eV, against a bar of 0.40 and 1.31 for predicting no change", "least_change_taken_as_resolved": "0.65 eV"}, "hole barrier": {"bar": "missed, with an error in a change of substrate of 0.80 eV, against a bar of 0.40 and 1.71 for predicting no change", "least_change_taken_as_resolved": "0.8 eV"}}, "failed": {"a barrier's change between two metals on one substrate": "an error of 0.44 eV, against a bar of 0.40 and 0.38 for predicting no change", "work of separation": "an error in a change of 1.04 J/m², against a bar of 0.45 and 0.54 for predicting no change"}}, "known_limit": "Against measurements of liquid metals on crystals with a gap, this method's works of separation did worse than predicting no change. They are those of ideal, clean faces, and can be many times the measured ones, above all on diamond, SiC and nitrides. Our DFT code often warns that a k-mesh, which is shifted off Γ, lacks the crystal's symmetry. For 107 bulk crystals with that warning, the HSE06 gaps were within 0.1 eV of VASP's. Its effect on the slabs is untested.", "warnings": ["Nothing tests how far the two crystals would react in time, or whether this interface could be grown. Other faces, endings or oxygen contents can give very different values."], "caution": "Some of these results are doubtful; see the notes after them.", "substrate": {"formula": "Bi2Te3", "space_group": "R-3m", "lattice_lengths_A": [4.393, 4.393, 31.582], "face": "(0001)", "cells_in_the_ending": 1, "outer_planes_before_relaxing": "Te, Bi at 1.7 Å", "on_the_relaxed_bare_face": "each element's outermost atom lies at a depth of 0.0 Å for Te and 1.7 Å for Bi", "hse06_gap_eV": 0.08, "r2scan_rvv10_gap_without_spin_orbit_coupling_eV": 0.72, "spin_orbit_coupling_included": true, "bare_ionisation_energy_eV": 5.29, "bare_electron_affinity_eV": 5.21}, "film": {"formula": "YSi2", "space_group": "P6/mmm", "lattice_lengths_A": [4.067, 4.067, 3.975], "face": "(10-11)", "cells_in_the_ending": 1, "outer_planes_before_relaxing": "Si, Y at 0.4 Å, Si at 0.9 Å, Si at 2.6 Å", "on_the_relaxed_bare_face": "each element's outermost atom lies at a depth of 0.0 Å for Si and 0.6 Å for Y", "note": "The lattice lengths are the unstrained crystal's, and the bare levels the strained film's.", "bare_work_function_eV": 4.1}, "fit": "6 cells of YSi₂(10-11) on 8 of Bi₂Te₃(0001), with [1-543] along [41-50], in 133.7 Å² and 210 atoms; the film is strained by +3.1% and +0.1% in the plane and −0.8% along its normal", "values": {"electron_barrier_eV": null, "hole_barrier_eV": null, "work_of_separation_J_per_m2": 0.5, "shortest_distance_across_A": 3.07, "interface_dipole_eV": null}, "standard_errors": {"electron_barrier_eV": null, "hole_barrier_eV": null, "interface_dipole_eV": null}, "definitions": {"electron_barrier_eV": "The substrate's conduction edge less the Fermi level.", "hole_barrier_eV": "The Fermi level less the substrate's valence edge.", "work_of_separation_J_per_m2": "The energy to part the interface into two relaxed slabs, with the film still strained.", "shortest_distance_across_A": "The shortest distance between an atom of the substrate and one of the film.", "interface_dipole_eV": "How far joining raises the film's levels against the substrate's, from where a common vacuum level puts them.", "standard_errors": "Rough allowances for tied endings, a field in a slab, charge in r²SCAN's bands or a semimetal's gap on the k-mesh. They aren't statistical, and leave out the method's own error."}, "search": ["the learned potential PET-MAD, with D3's dispersion, relaxed 32 placings, and has a work of separation of 0.60 J/m² for this one", "Bi₂Te₃ ends, before relaxing and in one cell of its face, in Te, Bi at 1.7 Å", "YSi₂ ends, before relaxing and in one cell of its face, in Si, Y at 0.4 Å, Si at 0.9 Å, Si at 2.6 Å"], "other_endings": [], "bonding": "shortest distance across 3.07 Å (Si–Te, the film's atom first); contacts within 1.17 times their covalent radii and 0.7 Å of both atoms' shortest: Y–Te 4.5 per nm² at 3.21–3.59 Å", "structure": {"cell_A": [[-2.197, 11.414, 0.0], [-10.983, -3.805, 0.0], [0.0, 0.0, 56.0]], "symbols": "Te Bi Te Bi Te Te Bi Te Bi Te Te Bi Te Bi Te Te Bi Te Bi Te Te Bi Te Bi Te Te Bi Te Bi Te Te Bi Te Bi Te Te Bi Te Bi Te Te Bi Te Bi Te Te Bi Te Bi Te Te Bi Te Bi Te Te Bi Te Bi Te Te Bi Te Bi Te Te Bi Te Bi Te Te Bi Te Bi Te Te Bi Te Bi Te Te Bi Te Bi Te Te Bi Te Bi Te Te Bi Te Bi Te Te Bi Te Bi Te Te Bi Te Bi Te Te Bi Te Bi Te Te Bi Te Bi Te Te Bi Te Bi Te Si Y Si Si Y Si Si Y Si Si Y Si Si Y Si Si Y Si Si Y Si Si Y Si Si Y Si Si Y Si Si Y Si Si Y Si Si Y Si Si Y Si Si Y Si Si Y Si Si Y Si Si Y Si Si Y Si Si Y Si Si Y Si Si Y Si Si Y Si Si Y Si Si Y Si Si Y Si Si Y Si Si Y Si Si Y Si Si Y Si", "substrate_atoms": 120, "positions_from_the_learned_potential_A": [[-8.78, 0.0, 6.7], [-6.58, 1.27, 8.41], [-8.78, 2.54, 10.47], [-8.79, 0.0, 12.51], [-6.59, 1.27, 14.23], [-8.79, 2.54, 17.24], [-6.59, 3.8, 18.96], [-6.59, 1.27, 21.0], [-8.79, 2.54, 23.04], [-6.59, 3.8, 24.76], [-6.59, 1.27, 27.77], [-8.79, 2.54, 29.49], [-8.83, 0.03, 31.47], [-6.64, 1.27, 33.5], [-8.76, 2.65, 35.22], [-10.98, 3.81, 6.7], [-8.78, 5.08, 8.41], [-10.98, 6.34, 10.47], [-10.98, 3.8, 12.51], [-8.79, 5.07, 14.23], [-10.98, 6.34, 17.24], [-8.79, 7.61, 18.96], [-8.79, 5.07, 21.0], [-10.98, 6.34, 23.04], [-8.79, 7.61, 24.76], [-8.79, 5.07, 27.77], [-10.98, 6.34, 29.49], [-11.03, 3.81, 31.51], [-8.79, 5.13, 33.51], [-10.87, 6.5, 35.34], [-4.39, 0.0, 6.7], [-2.19, 1.27, 8.41], [-4.39, 2.54, 10.47], [-4.39, 0.0, 12.51], [-2.2, 1.27, 14.23], [-4.39, 2.54, 17.24], [-2.2, 3.8, 18.96], [-2.2, 1.27, 21.0], [-4.39, 2.54, 23.04], [-2.2, 3.8, 24.76], [-2.2, 1.27, 27.77], [-4.39, 2.54, 29.49], [-4.34, -0.08, 31.68], [-2.21, 1.24, 33.63], [-4.49, 2.36, 35.37], [-6.58, 3.81, 6.7], [-4.39, 5.08, 8.41], [-6.59, 6.34, 10.47], [-6.59, 3.8, 12.51], [-4.39, 5.07, 14.23], [-6.59, 6.34, 17.24], [-4.39, 7.61, 18.96], [-4.39, 5.07, 21.0], [-6.59, 6.34, 23.04], [-4.39, 7.61, 24.76], [-4.39, 5.07, 27.77], [-6.59, 6.34, 29.49], [-6.58, 3.84, 31.56], [-4.45, 5.03, 33.64], [-6.68, 6.15, 35.45], [-8.78, 7.61, 6.7], [-6.58, 8.88, 8.41], [-6.59, -1.26, 10.47], [-8.79, 7.61, 12.51], [-6.59, 8.88, 14.23], [-6.59, -1.27, 17.24], [-4.39, -0.0, 18.96], [-6.59, 8.88, 21.0], [-6.59, -1.27, 23.04], [-4.39, -0.0, 24.76], [-6.59, 8.88, 27.77], [-6.59, -1.27, 29.49], [-8.81, 7.66, 31.48], [-6.66, 8.83, 33.58], [-6.63, -1.25, 35.23], [-10.98, -3.8, 6.7], [-8.78, -2.53, 8.41], [-10.98, -1.26, 10.47], [-10.98, -3.8, 12.51], [-8.79, -2.54, 14.23], [-10.98, -1.27, 17.24], [-8.79, -0.0, 18.96], [-8.79, -2.54, 21.0], [-10.98, -1.27, 23.04], [-8.79, -0.0, 24.76], [-8.79, -2.54, 27.77], [-10.98, -1.27, 29.49], [-2.24, 11.4, 31.58], [-8.78, -2.5, 33.5], [-10.88, -1.19, 35.33], [-2.19, 3.81, 6.7], [-10.98, 1.27, 8.41], [-2.19, 6.34, 10.47], [-2.2, 3.8, 12.51], [-10.98, 1.27, 14.23], [-2.2, 6.34, 17.24], [-10.98, 3.8, 18.96], [-10.98, 1.27, 21.0], [-2.2, 6.34, 23.04], [-10.98, 3.8, 24.76], [-10.98, 1.27, 27.77], [-2.2, 6.34, 29.49], [-2.21, 3.76, 31.65], [-10.96, 1.29, 33.53], [-2.16, 6.32, 35.32], [-4.39, 7.61, 6.7], [-2.19, 8.88, 8.41], [-4.39, 10.15, 10.47], [-4.39, 7.61, 12.51], [-2.2, 8.88, 14.23], [-4.39, 10.15, 17.24], [-2.2, 11.41, 18.96], [-2.2, 8.88, 21.0], [-4.39, 10.15, 23.04], [-2.2, 11.41, 24.76], [-2.2, 8.88, 27.77], [-4.39, 10.15, 29.49], [-4.34, 7.55, 31.69], [-2.18, 8.88, 33.59], [-4.44, 10.03, 35.33], [-0.67, 2.03, 49.3], [-3.24, 10.48, 48.63], [-9.6, -2.73, 48.55], [-3.07, 0.05, 46.58], [-0.61, 2.1, 46.17], [-3.32, 10.42, 45.73], [-10.86, -3.74, 44.01], [-2.96, 0.16, 43.58], [-0.54, 2.16, 43.14], [-10.29, -0.61, 41.4], [-10.83, -3.69, 41.01], [-2.89, 0.27, 40.56], [-1.78, 1.24, 38.7], [-4.85, 1.38, 38.39], [-10.78, -3.63, 37.89], [-6.16, 0.13, 49.3], [-8.74, 8.57, 48.63], [-4.1, -0.83, 48.55], [-8.56, -1.86, 46.58], [-6.1, 0.19, 46.17], [-8.81, 8.52, 45.73], [-5.37, -1.84, 44.01], [-8.45, -1.74, 43.58], [-6.03, 0.26, 43.14], [-4.81, 1.33, 41.39], [-5.32, -1.8, 41.03], [-8.36, -1.68, 40.57], [-7.24, -0.73, 38.75], [-10.32, -0.64, 38.42], [-5.22, -1.66, 37.92], [-11.29, 6.47, 49.3], [-11.66, 3.5, 48.63], [-9.23, 5.51, 48.55], [-2.7, 8.29, 46.58], [-11.22, 6.53, 46.17], [-11.74, 3.44, 45.73], [-10.5, 4.51, 44.01], [-2.59, 8.41, 43.58], [-11.16, 6.6, 43.14], [-9.93, 7.62, 41.39], [-10.45, 4.54, 41.01], [-2.5, 8.5, 40.57], [-12.36, 5.63, 38.71], [-4.45, 9.6, 38.43], [-10.41, 4.55, 37.83], [-5.79, 8.37, 49.3], [-6.17, 5.4, 48.63], [-3.74, 7.42, 48.55], [-8.19, 6.39, 46.58], [-5.73, 8.44, 46.17], [-6.25, 5.35, 45.73], [-5.01, 6.41, 44.01], [-8.08, 6.5, 43.58], [-5.66, 8.5, 43.14], [-4.43, 9.57, 41.41], [-4.96, 6.47, 41.01], [-8.01, 6.59, 40.53], [-6.88, 7.6, 38.72], [-9.97, 7.62, 38.39], [-4.85, 6.64, 37.92], [-8.72, 3.3, 49.3], [-9.1, 0.33, 48.63], [-6.67, 2.34, 48.55], [-11.12, 1.31, 46.58], [-8.66, 3.36, 46.17], [-9.18, 0.27, 45.73], [-7.93, 1.34, 44.01], [-11.01, 1.43, 43.58], [-8.59, 3.43, 43.14], [-7.38, 4.48, 41.38], [-7.88, 1.36, 41.02], [-10.92, 1.5, 40.57], [-9.78, 2.43, 38.74], [-1.88, 6.38, 38.43], [-7.83, 1.39, 37.84], [-3.23, 5.2, 49.3], [-3.61, 2.23, 48.63], [-1.17, 4.25, 48.55], [-5.63, 3.22, 46.58], [-3.17, 5.27, 46.17], [-3.69, 2.18, 45.73], [-2.44, 3.24, 44.01], [-5.52, 3.33, 43.58], [-3.1, 5.33, 43.14], [-1.86, 6.39, 41.41], [-2.42, 3.31, 41.01], [-5.46, 3.45, 40.52], [-4.34, 4.45, 38.68], [-7.41, 4.52, 38.35], [-2.33, 3.42, 37.92]], "relaxed_positions_A": [[-8.78, 0.0, 6.7], [-6.58, 1.27, 8.41], [-8.78, 2.54, 10.47], [-8.79, 0.0, 12.51], [-6.59, 1.27, 14.23], [-8.79, 2.54, 17.24], [-6.59, 3.8, 18.96], [-6.59, 1.27, 21.0], [-8.79, 2.54, 23.04], [-6.59, 3.8, 24.76], [-6.59, 1.27, 27.77], [-8.79, 2.54, 29.49], [-8.82, 0.02, 31.46], [-6.62, 1.28, 33.51], [-8.75, 2.61, 35.23], [-10.98, 3.81, 6.7], [-8.78, 5.08, 8.41], [-10.98, 6.34, 10.47], [-10.98, 3.8, 12.51], [-8.79, 5.07, 14.23], [-10.98, 6.34, 17.24], [-8.79, 7.61, 18.96], [-8.79, 5.07, 21.0], [-10.98, 6.34, 23.04], [-8.79, 7.61, 24.76], [-8.79, 5.07, 27.77], [-10.98, 6.34, 29.49], [-11.03, 3.81, 31.49], [-8.79, 5.12, 33.51], [-10.87, 6.46, 35.32], [-4.39, 0.0, 6.7], [-2.19, 1.27, 8.41], [-4.39, 2.54, 10.47], [-4.39, 0.0, 12.51], [-2.2, 1.27, 14.23], [-4.39, 2.54, 17.24], [-2.2, 3.8, 18.96], [-2.2, 1.27, 21.0], [-4.39, 2.54, 23.04], [-2.2, 3.8, 24.76], [-2.2, 1.27, 27.77], [-4.39, 2.54, 29.49], [-4.33, -0.04, 31.61], [-2.23, 1.26, 33.61], [-4.47, 2.42, 35.36], [-6.58, 3.81, 6.7], [-4.39, 5.08, 8.41], [-6.59, 6.34, 10.47], [-6.59, 3.8, 12.51], [-4.39, 5.07, 14.23], [-6.59, 6.34, 17.24], [-4.39, 7.61, 18.96], [-4.39, 5.07, 21.0], [-6.59, 6.34, 23.04], [-4.39, 7.61, 24.76], [-4.39, 5.07, 27.77], [-6.59, 6.34, 29.49], [-6.55, 3.83, 31.53], [-4.46, 5.06, 33.62], [-6.66, 6.22, 35.39], [-8.78, 7.61, 6.7], [-6.58, 8.88, 8.41], [-6.59, -1.26, 10.47], [-8.79, 7.61, 12.51], [-6.59, 8.88, 14.23], [-6.59, -1.27, 17.24], [-4.39, 0.0, 18.96], [-6.59, 8.88, 21.0], [-6.59, -1.27, 23.04], [-4.39, 0.0, 24.76], [-6.59, 8.88, 27.77], [-6.59, -1.27, 29.49], [-8.79, 7.64, 31.48], [-6.65, 8.86, 33.58], [-6.63, -1.26, 35.25], [-10.98, -3.8, 6.7], [-8.78, -2.53, 8.41], [-10.98, -1.26, 10.47], [-10.98, -3.8, 12.51], [-8.79, -2.54, 14.23], [-10.98, -1.27, 17.24], [-8.79, 0.0, 18.96], [-8.79, -2.54, 21.0], [-10.98, -1.27, 23.04], [-8.79, 0.0, 24.76], [-8.79, -2.54, 27.77], [-10.98, -1.27, 29.49], [-2.23, 11.4, 31.56], [-8.78, -2.51, 33.5], [-10.89, -1.2, 35.31], [-2.19, 3.81, 6.7], [-10.98, 1.27, 8.41], [-2.19, 6.34, 10.47], [-2.2, 3.8, 12.51], [-10.98, 1.27, 14.23], [-2.2, 6.34, 17.24], [-10.98, 3.8, 18.96], [-10.98, 1.27, 21.0], [-2.2, 6.34, 23.04], [-10.98, 3.8, 24.76], [-10.98, 1.27, 27.77], [-2.2, 6.34, 29.49], [-2.2, 3.76, 31.61], [-10.95, 1.29, 33.53], [-2.15, 6.33, 35.29], [-4.39, 7.61, 6.7], [-2.19, 8.88, 8.41], [-4.39, 10.15, 10.47], [-4.39, 7.61, 12.51], [-2.2, 8.88, 14.23], [-4.39, 10.15, 17.24], [-2.2, 11.41, 18.96], [-2.2, 8.88, 21.0], [-4.39, 10.15, 23.04], [-2.2, 11.41, 24.76], [-2.2, 8.88, 27.77], [-4.39, 10.15, 29.49], [-4.35, 7.56, 31.66], [-2.18, 8.88, 33.58], [-4.42, 10.07, 35.31], [-0.58, 1.99, 49.37], [-3.16, 10.43, 48.7], [-9.51, -2.77, 48.63], [-2.98, 0.0, 46.66], [-0.52, 2.05, 46.24], [-3.24, 10.38, 45.81], [-10.78, -3.78, 44.09], [-2.87, 0.12, 43.65], [-0.45, 2.12, 43.22], [-10.29, -0.62, 41.44], [-10.8, -3.68, 41.06], [-2.87, 0.28, 40.59], [-1.8, 1.21, 38.67], [-4.82, 1.38, 38.47], [-10.77, -3.63, 37.94], [-6.08, 0.08, 49.37], [-8.65, 8.53, 48.7], [-4.02, -0.87, 48.63], [-8.48, -1.9, 46.66], [-6.01, 0.15, 46.24], [-8.73, 8.48, 45.81], [-5.29, -1.88, 44.09], [-8.36, -1.78, 43.65], [-5.95, 0.22, 43.22], [-4.81, 1.31, 41.43], [-5.29, -1.79, 41.08], [-8.34, -1.66, 40.63], [-7.29, -0.73, 38.73], [-10.32, -0.62, 38.49], [-5.25, -1.65, 37.96], [-11.2, 6.43, 49.37], [-11.58, 3.46, 48.7], [-9.14, 5.47, 48.63], [-2.62, 8.25, 46.66], [-11.14, 6.49, 46.24], [-11.66, 3.4, 45.81], [-10.41, 4.46, 44.09], [-2.51, 8.36, 43.65], [-11.07, 6.56, 43.22], [-9.93, 7.61, 41.43], [-10.42, 4.55, 41.06], [-2.49, 8.51, 40.61], [-12.4, 5.59, 38.68], [-4.45, 9.59, 38.49], [-10.39, 4.57, 37.92], [-5.71, 8.33, 49.37], [-6.09, 5.36, 48.7], [-3.65, 7.38, 48.63], [-8.11, 6.35, 46.66], [-5.65, 8.4, 46.24], [-6.16, 5.3, 45.81], [-4.92, 6.37, 44.09], [-8.0, 6.46, 43.65], [-5.58, 8.46, 43.22], [-4.43, 9.55, 41.44], [-4.93, 6.47, 41.06], [-7.97, 6.61, 40.6], [-6.92, 7.58, 38.7], [-9.96, 7.65, 38.49], [-4.88, 6.63, 37.96], [-8.64, 3.26, 49.37], [-9.02, 0.29, 48.7], [-6.58, 2.3, 48.63], [-11.04, 1.27, 46.66], [-8.58, 3.32, 46.24], [-9.09, 0.23, 45.81], [-7.85, 1.29, 44.09], [-10.93, 1.39, 43.65], [-8.51, 3.39, 43.22], [-7.37, 4.46, 41.43], [-7.85, 1.37, 41.07], [-10.91, 1.51, 40.62], [-9.84, 2.4, 38.71], [-1.89, 6.39, 38.49], [-7.82, 1.43, 37.92], [-3.15, 5.16, 49.37], [-3.53, 2.19, 48.7], [-1.09, 4.21, 48.63], [-5.55, 3.18, 46.66], [-3.08, 5.23, 46.24], [-3.6, 2.13, 45.81], [-2.36, 3.2, 44.09], [-5.43, 3.29, 43.65], [-3.02, 5.29, 43.22], [-1.86, 6.37, 41.44], [-2.38, 3.3, 41.05], [-5.42, 3.46, 40.57], [-4.36, 4.43, 38.67], [-7.38, 4.54, 38.48], [-2.35, 3.41, 37.94]], "largest_force_eV_per_A": 0.021}, "notes_on_the_results": {"warnings": ["Spin–orbit coupling may close or invert Bi₂Te₃'s gap, so its edges may be out by a few tenths of an eV.", "The Fermi level has reached r²SCAN's own conduction band, whose carriers hold it back, so the barriers are less sure. The edges are read just behind the relaxed atoms.", "The comparison with measurements had no search of the whole zone, and took every spin–orbit shift from r²SCAN, so it doesn't test how the edges of Bi₂Te₃ are found here."], "why_null": "Values of electron_barrier_eV, hole_barrier_eV and interface_dipole_eV that aren't known to be sound are left out."}, "run_times": ["structure search with the learned potential PET-MAD and D3 (210 atoms): 270 s on 16 vCPUs (AMD EPYC).", "r²SCAN+rVV10 potentials and edges of a bulk crystal in our DFT code (5 atoms): 7 s on 16 vCPUs (AMD EPYC).", "HSE06 band edges of a bulk crystal in our DFT code (5 atoms): 10 s on 16 vCPUs (AMD EPYC).", "r²SCAN+rVV10 relaxation of a slab in our DFT code, 3 runs (90 to 210 atoms): 68 to 917 s each on 16 vCPUs (AMD EPYC).", "r²SCAN+rVV10 single point of a slab in our DFT code, 2 runs (120 to 210 atoms): 252 to 928 s each on 60 vCPUs (AMD EPYC, Intel Xeon).", "r²SCAN+rVV10 single point of a slab in our DFT code (90 atoms): 73 s on 16 vCPUs (AMD EPYC).", "HSE06 band edges of Bi₂Te₃, at listed points and over the zone, in our DFT code (5 atoms): 14 s on 16 vCPUs (AMD EPYC).", "HSE06 band edges of Bi₂Te₃ over the zone, without and with spin–orbit coupling, each started from r²SCAN, in our DFT code (5 atoms): 174 s on 16 vCPUs (Intel Xeon)."]}